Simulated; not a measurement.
{"material": "amorphous Y₄₀Al₃₅Si₂₅ oxide", "family": "silicate, aluminate and oxynitride glasses", "design": {"Al": 35, "Mg": 0, "Sr": 0, "La": 0, "Y": 40, "Sc": 0, "Ta": 0, "Ti": 0, "nitrogen": 0}, "nominal_atomic_percent": {"Y": 15.24, "Al": 13.33, "Si": 9.52, "O": 61.91}, "method": "One small cell of this glass, which a learned potential quenched from the melt. r²SCAN in the DFT code relaxed the atoms without spin, in a cell whose volume the potential had set, and HSE06 was run on the result. A gap lies between a cell's highest filled and lowest empty levels at Γ, so tail and defect states count. The formation energy is from the elements' crystals and O₂ and N₂ molecules, with no correction. The quench is many orders of magnitude faster than any real melt's, and the glass has no hydrogen or pores, so a deposited film may be denser or lighter. This composition may crystallise or unmix when it is really melted.", "check_against_measurements": "None of these values has been checked against measurements.", "atoms_in_the_cell": {"Al": 10, "O": 49, "Si": 8, "Y": 12}, "shows_crystalline_order": false, "formation_energy_ev_per_atom": -3.328, "r2scan_gap_ev": 4.293, "hse06_gap_ev": 5.347, "relaxation": {"converged": true, "steps": 6, "energy_change_ev": -0.087, "largest_force_left_ev_per_angstrom": 0.062}, "structure_from_the_learned_potential": {"cubic_cell_side_angstrom": 10.13, "positions_angstrom": {"Al": [[5.073, 9.895, 7.16], [6.361, 1.109, 4.811], [1.434, 7.308, 7.409], [6.589, 7.571, 6.054], [8.728, 2.188, 7.056], [6.625, 3.814, 3.849], [1.439, 0.936, 2.598], [5.167, 6.538, 3.359], [2.121, 0.064, 7.495], [1.58, 2.349, 5.465]], "O": [[0.952, 9.454, 1.694], [0.875, 5.106, 4.183], [5.409, 2.612, 4.456], [3.84, 3.808, 8.686], [3.645, 8.652, 0.283], [3.255, 0.288, 2.526], [2.394, 6.922, 8.825], [8.692, 4.089, 7.158], [5.264, 7.324, 4.975], [9.806, 1.058, 3.411], [0.648, 3.988, 8.676], [4.416, 5.678, 0.299], [6.627, 7.348, 9.971], [3.984, 3.052, 0.958], [2.507, 3.938, 5.773], [5.139, 0.042, 5.429], [4.081, 7.979, 2.662], [5.593, 4.776, 2.82], [6.641, 7.054, 2.544], [2.69, 1.23, 6.272], [1.288, 9.027, 4.215], [9.188, 5.154, 2.114], [2.268, 6.738, 5.921], [6.084, 8.535, 7.525], [5.2, 1.152, 8.155], [9.062, 8.504, 3.242], [0.09, 1.83, 6.188], [6.264, 3.738, 10.097], [3.464, 5.576, 3.902], [8.615, 5.53, 9.377], [8.179, 8.242, 6.098], [0.832, 9.0, 7.17], [7.784, 2.887, 2.98], [8.947, 8.749, 10.052], [0.974, 6.976, 2.431], [8.474, 1.543, 8.663], [3.516, 9.055, 7.279], [7.684, 1.324, 5.932], [2.006, 2.193, 3.781], [6.802, 6.154, 7.171], [7.278, 0.374, 3.51], [7.344, 4.853, 5.013], [6.224, 3.565, 7.074], [10.068, 6.357, 7.516], [1.768, 4.743, 1.649], [8.214, 0.978, 1.209], [1.753, 1.005, 8.888], [5.599, 10.042, 1.218], [0.946, 1.879, 1.205]], "Si": [[0.541, 5.339, 2.587], [9.632, 4.98, 8.282], [8.355, 1.409, 2.778], [0.478, 8.477, 2.887], [2.268, 5.401, 5.008], [4.165, 9.38, 1.649], [7.208, 4.696, 6.592], [4.683, 4.113, 10.046]], "Y": [[1.995, 2.968, 9.91], [2.534, 6.805, 0.827], [4.306, 2.764, 6.843], [4.708, 7.425, 8.892], [10.032, 0.452, 9.986], [3.635, 3.454, 3.032], [7.451, 8.78, 1.64], [6.587, 1.561, 9.822], [9.394, 9.778, 5.279], [7.3, 5.494, 1.082], [8.212, 7.625, 8.425], [3.445, 8.764, 4.797]]}}, "structure_relaxed_by_dft": {"cubic_cell_side_angstrom": 10.13, "positions_angstrom": {"Al": [[5.057, 9.892, 7.17], [6.38, 1.118, 4.812], [1.414, 7.317, 7.39], [6.587, 7.593, 6.063], [8.751, 2.206, 7.041], [6.622, 3.807, 3.829], [1.432, 0.912, 2.61], [5.182, 6.534, 3.363], [2.119, 0.065, 7.484], [1.597, 2.339, 5.465]], "O": [[0.968, 9.432, 1.684], [0.884, 5.05, 4.185], [5.421, 2.62, 4.481], [3.839, 3.823, 8.699], [3.638, 8.65, 0.27], [3.28, 0.227, 2.558], [2.368, 6.914, 8.808], [8.693, 4.101, 7.135], [5.254, 7.349, 4.979], [9.795, 1.069, 3.395], [0.641, 4.007, 8.659], [4.386, 5.678, 0.326], [6.61, 7.328, 9.992], [3.949, 3.057, 0.97], [2.532, 3.931, 5.763], [5.17, 0.046, 5.444], [4.114, 7.96, 2.649], [5.585, 4.775, 2.81], [6.669, 7.033, 2.565], [2.724, 1.225, 6.268], [1.295, 9.076, 4.203], [9.196, 5.187, 2.116], [2.236, 6.737, 5.903], [6.075, 8.542, 7.557], [5.189, 1.148, 8.171], [9.08, 8.506, 3.261], [0.117, 1.82, 6.204], [6.234, 3.745, 10.11], [3.47, 5.579, 3.915], [8.584, 5.525, 9.365], [8.161, 8.286, 6.105], [0.822, 9.01, 7.165], [7.754, 2.894, 2.908], [8.95, 8.719, 10.084], [0.995, 6.974, 2.478], [8.491, 1.531, 8.638], [3.507, 9.045, 7.258], [7.706, 1.346, 5.92], [2.026, 2.156, 3.786], [6.785, 6.156, 7.159], [7.286, 0.386, 3.501], [7.301, 4.829, 5.02], [6.242, 3.56, 7.14], [10.045, 6.382, 7.528], [1.759, 4.74, 1.657], [8.234, 0.96, 1.187], [1.761, 1.004, 8.878], [5.606, 10.026, 1.199], [0.969, 1.853, 1.207]], "Si": [[0.543, 5.338, 2.603], [9.622, 4.992, 8.27], [8.355, 1.417, 2.746], [0.488, 8.479, 2.896], [2.265, 5.396, 5.006], [4.185, 9.355, 1.635], [7.194, 4.69, 6.601], [4.657, 4.118, 10.072]], "Y": [[1.974, 2.965, 9.904], [2.482, 6.811, 0.807], [4.326, 2.783, 6.872], [4.705, 7.401, 8.89], [10.048, 0.427, 9.986], [3.621, 3.475, 3.038], [7.46, 8.775, 1.647], [6.621, 1.583, 9.797], [9.378, 9.792, 5.256], [7.288, 5.489, 1.093], [8.199, 7.621, 8.456], [3.471, 8.849, 4.735]]}}, "run_times": ["a learned potential's quench at 7 K/ps in LAMMPS, 4 melts to a run, 4 runs (399 atoms): 4,811 to 4,878 s each on 4 vCPUs (AMD EPYC).", "a learned potential's quench of 6 small cells in LAMMPS (79 atoms): 283 s on 4 vCPUs (AMD EPYC).", "r²SCAN relaxation, 6 runs (79 to 81 atoms): 22 to 69 s each on 16 vCPUs (AMD EPYC, Intel Xeon).", "r²SCAN single point, 6 runs (79 to 81 atoms): 6 to 12 s each on 16 vCPUs (AMD EPYC).", "HSE06 single point, 6 runs (79 to 81 atoms): 18 to 23 s each on 16 vCPUs (AMD EPYC)."]}